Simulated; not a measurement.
{"material": "One layer of BN on one polar layer of α-In₂Se₃-type Al₂Se₃, in both of its polarities", "series": ["One layer of a semiconductor on one of α-In₂Se₃-type Al₂Se₃: the semiconductor, and with it the polar layer's strain changes", "One layer of BN on one polar layer: the polar layer, and with it that layer's strain changes"], "method": "Plane-wave PAW DFT in VASP, with static nuclei and a dipole correction, for a free-standing stack. It's relaxed in r²SCAN+rVV10 at 550 eV and 6×6 k-points, and again in each of rev-vdW-DF2 and optB86b-vdW, on that method's own lattice. The cell has √7×√7 of the semiconductor, on its own lattice, over √3×√3 of the polar layer, which is strained to fit it. Their lattices are 11° apart. HSE06-D3(BJ) gives single points on the r²SCAN+rVV10 structures, at 450 eV and 3×3 k-points. Levels are generalised Kohn–Sham ones, on the mesh and the lines of symmetry, or for HSE06 on its mesh and at the main method's edges and valleys. Spin–orbit coupling is left out unless it's named, and starts with spin were tried in r²SCAN+rVV10. Each layer's type of structure is assumed, and it may never have been made in that form. In each polarity, every registry in which the layers share a threefold axis was roughly relaxed in rev-vdW-DF2, with the semiconductor as it is and turned by 60°, and all methods take the lowest. No lower symmetry was tried. The FFT grids are set by hand, so that compared runs share them, and VASP warns wherever one is under its accurate size.", "definitions": "The binding energy is against the layers alone on the same lattice, per area of one interface, and a spacing is between the facing planes of atoms. The potential's step is the electrostatic potential in the vacuum above less that below, and so is positive where the dipole points up. An electron's vacuum level is that much higher below than above. The polarisation is the dipole per area, which is ε₀ times the step. The moved electrons are those that cross the middle of a gap as the layers are put together. A layer's edge is its highest filled or lowest empty state that lies mostly on its atoms, and is null if under 70% of that state does, if it may be a nearly free state, if the filled and empty bands cross, or if none was among the calculated bands.", "known_errors": ["These junctions weren't checked against measurements. The polar layer's strain moves its band edges, and a real junction would have a moiré in its place.", "These methods' gaps, HSE06's included, are usually under a free layer's quasiparticle gap, so they can close the gap, and move charge across it, where a real junction wouldn't."], "layers_from_the_bottom": [{"layer": "α-In₂Se₃-type Al₂Se₃", "structure": "of α-In₂Se₃'s type", "r²SCAN+rVV10": {"own_lattice_constant_A": 3.748, "strain_percent": 1.8, "size_of_its_own_step_V": 1.89}}, {"layer": "BN", "structure": "a flat honeycomb", "r²SCAN+rVV10": {"own_lattice_constant_A": 2.498, "strain_percent": 0.0, "size_of_its_own_step_V": 0.0}}], "polarities": {"its dipole towards the semiconductor, which lies on its fourfold side": {"rev-vdW-DF2's_rough_energy_in_each_registry_meV_per_A2": [0.0, 0.0, 0.0], "binding_energy_meV_per_A2": {"r²SCAN+rVV10": 14.01}, "spacing_A": {"r²SCAN+rVV10": 3.52, "rev-vdW-DF2": 3.48, "optB86b-vdW": 3.47}, "potential's_step_V": {"r²SCAN+rVV10": 1.983, "rev-vdW-DF2": 1.826, "optB86b-vdW": 1.84, "HSE06-D3(BJ)": 2.012}, "electrons_moved_up_to_the_semiconductor_1e12_per_cm2": {"r²SCAN+rVV10": [-4.14]}, "gap_eV": {"r²SCAN+rVV10": 2.089, "rev-vdW-DF2": 1.613, "rev-vdW-DF2 with spin–orbit coupling": 1.588, "optB86b-vdW": 1.639, "HSE06": 2.47}, "valence_and_conduction_edges_against_the_vacuum_above_eV": {"r²SCAN+rVV10": [-5.008, -2.919], "rev-vdW-DF2": [-4.938, -3.325], "rev-vdW-DF2 with spin–orbit coupling": [-4.91, -3.322], "optB86b-vdW": [-4.897, -3.258], "HSE06": [-5.233, -2.763]}, "their_places_in_the_common_cell's_folded_zone": {"r²SCAN+rVV10": ["0.37 of the way from Γ to K, with 100% and 0% on the layers from the bottom", "M, with 99% and 1% on the layers from the bottom"], "rev-vdW-DF2 with spin–orbit coupling": ["Γ, with 100% and 0% on the layers from the bottom", "Γ, with 99% and 1% on the layers from the bottom"], "HSE06": ["0.37 of the way from Γ to K, with 100% and 0% on the layers from the bottom", "M, with 99% and 1% on the layers from the bottom"]}, "alignment": {"r²SCAN+rVV10": "straddling, with the valence edge on the polar layer and the conduction edge on the polar layer", "rev-vdW-DF2": "straddling, with the valence edge on the polar layer and the conduction edge on the polar layer", "rev-vdW-DF2 with spin–orbit coupling": "straddling, with the valence edge on the polar layer and the conduction edge on the polar layer", "optB86b-vdW": "straddling, with the valence edge on the polar layer and the conduction edge on the polar layer", "HSE06": "straddling, with the valence edge on the polar layer and the conduction edge on the polar layer"}, "semiconductor's_valence_and_conduction_edges_over_the_polar_layer's_eV": {"r²SCAN+rVV10": [-1.063, null], "rev-vdW-DF2": [-1.079, null], "rev-vdW-DF2 with spin–orbit coupling": [-1.107, null], "optB86b-vdW": [-1.088, null], "HSE06": [-1.367, null]}, "semiconductor's_edges_against_the_vacuum_below_the_polar_layer_eV": {"r²SCAN+rVV10": [-8.054, null], "rev-vdW-DF2": [-7.843, null], "rev-vdW-DF2 with spin–orbit coupling": [-7.839, null], "optB86b-vdW": [-7.826, null], "HSE06": [-8.611, null]}}, "its dipole away from the semiconductor, which lies on its sixfold side": {"rev-vdW-DF2's_rough_energy_in_each_registry_meV_per_A2": [0.0, 0.0, 0.0], "binding_energy_meV_per_A2": {"r²SCAN+rVV10": 14.36}, "spacing_A": {"r²SCAN+rVV10": 3.49, "rev-vdW-DF2": 3.46, "optB86b-vdW": 3.45}, "potential's_step_V": {"r²SCAN+rVV10": -1.769, "rev-vdW-DF2": -1.532, "optB86b-vdW": -1.536, "HSE06-D3(BJ)": -1.76}, "electrons_moved_up_to_the_semiconductor_1e12_per_cm2": {"r²SCAN+rVV10": [-4.98]}, "gap_eV": {"r²SCAN+rVV10": 1.306, "rev-vdW-DF2": 1.035, "rev-vdW-DF2 with spin–orbit coupling": 1.042, "optB86b-vdW": 1.058, "HSE06": 1.967}, "valence_and_conduction_edges_against_the_vacuum_above_eV": {"r²SCAN+rVV10": [-6.07, -4.764], "rev-vdW-DF2": [-6.015, -4.979], "rev-vdW-DF2 with spin–orbit coupling": [-6.015, -4.973], "optB86b-vdW": [-5.983, -4.925], "HSE06": [-6.598, -4.63]}, "their_places_in_the_common_cell's_folded_zone": {"r²SCAN+rVV10": ["K, with 1% and 99% on the layers from the bottom", "M, with 100% and 0% on the layers from the bottom"], "rev-vdW-DF2 with spin–orbit coupling": ["K, with 1% and 99% on the layers from the bottom", "Γ, with 100% and 0% on the layers from the bottom"], "HSE06": ["K, with 1% and 99% on the layers from the bottom", "M, with 100% and 0% on the layers from the bottom"]}, "alignment": {"r²SCAN+rVV10": "staggered, with the valence edge on the semiconductor and the conduction edge on the polar layer", "rev-vdW-DF2": "staggered, with the valence edge on the semiconductor and the conduction edge on the polar layer", "rev-vdW-DF2 with spin–orbit coupling": "staggered, with the valence edge on the semiconductor and the conduction edge on the polar layer", "optB86b-vdW": "staggered, with the valence edge on the semiconductor and the conduction edge on the polar layer", "HSE06": "staggered, with the valence edge on the semiconductor and the conduction edge on the polar layer"}, "semiconductor's_valence_and_conduction_edges_over_the_polar_layer's_eV": {"r²SCAN+rVV10": [null, null], "rev-vdW-DF2": [0.593, null], "rev-vdW-DF2 with spin–orbit coupling": [0.567, null], "optB86b-vdW": [0.594, null], "HSE06": [0.525, null]}, "semiconductor's_edges_against_the_vacuum_below_the_polar_layer_eV": {"r²SCAN+rVV10": [-4.301, null], "rev-vdW-DF2": [-4.483, null], "rev-vdW-DF2 with spin–orbit coupling": [-4.487, null], "optB86b-vdW": [-4.447, null], "HSE06": [-4.837, null]}}}, "changes_as_the_dipole_turns_towards_the_semiconductor": {"energy_meV_per_A2": {"r²SCAN+rVV10": 0.35, "rev-vdW-DF2": 0.34, "optB86b-vdW": 0.28}, "methods_agree_on_the_lower_polarity": "yes", "potential's_step_V": {"r²SCAN+rVV10": 3.752, "rev-vdW-DF2": 3.358, "optB86b-vdW": 3.377, "HSE06-D3(BJ)": 3.772}, "mean_electrostatic_potential_at_the_semiconductor's_atoms_over_the_polar_layer's_V": {"r²SCAN+rVV10": 1.863, "rev-vdW-DF2": 1.663, "rev-vdW-DF2 with spin–orbit coupling": 1.659, "optB86b-vdW": 1.673, "HSE06": 1.878}, "semiconductor's_valence_edge_over_the_polar_layer's_eV": {"rev-vdW-DF2": -1.672, "rev-vdW-DF2 with spin–orbit coupling": -1.674, "optB86b-vdW": -1.683, "HSE06": -1.892, "methods_agree_on_the_sign": "yes"}}, "r²SCAN+rVV10_structure_with_the_dipole_towards_the_semiconductor": {"cell_A": [[5.7234, -3.3044, 0.0], [5.7234, 3.3044, 0.0], [0.0, 0.0, 24.0]], "fractional_positions": {"Se": "0.0000 0.0000 0.2987; 0.3333 0.0001 0.4136; 0.0000 0.0000 0.5547; 0.3333 0.3333 0.2987; 0.6667 0.3333 0.4136; 0.3333 0.3333 0.5547; 0.6667 0.6667 0.2988; 0.0001 0.6667 0.4136; 0.6667 0.6667 0.5546", "Al": "0.6667 0.0001 0.3480; 0.3332 0.0002 0.5096; 0.0001 0.3333 0.3480; 0.6666 0.3332 0.5096; 0.3333 0.6667 0.3480; 0.0002 0.6666 0.5096", "N": "0.8095 0.9524 0.7010; 0.9524 0.2381 0.7010; 0.0952 0.5239 0.7009; 0.2381 0.8095 0.7010; 0.3810 0.0952 0.7009; 0.5239 0.3810 0.7009; 0.6667 0.6667 0.7027", "B": "0.0000 0.0000 0.7007; 0.1429 0.2857 0.7008; 0.2857 0.5714 0.7008; 0.4287 0.8570 0.7016; 0.5714 0.1429 0.7008; 0.7143 0.4287 0.7016; 0.8570 0.7143 0.7016"}}, "run_times": ["r²SCAN+rVV10 relaxation in VASP, 5 runs (2 to 5 atoms): 38 to 246 s each on 8 vCPUs (AMD EPYC, Intel Xeon).", "rev-vdW-DF2 relaxation in VASP, 3 runs (2 to 5 atoms): 56 to 190 s each on 8 vCPUs (AMD EPYC).", "rev-vdW-DF2 relaxation in VASP, 8 runs (29 atoms): 334 to 751 s each on 32 vCPUs (AMD EPYC).", "r²SCAN+rVV10 relaxation in VASP, 2 runs (29 atoms): 674 to 704 s each on 32 vCPUs (AMD EPYC, Intel Xeon).", "r²SCAN+rVV10 single point and bands in VASP, 2 runs (29 atoms): 572 to 959 s each on 32 vCPUs (AMD EPYC).", "r²SCAN+rVV10 single points in VASP (14 atoms): 245 s on 32 vCPUs (AMD EPYC).", "rev-vdW-DF2 single point and bands in VASP, 2 runs (29 atoms): 383 to 447 s each on 32 vCPUs (AMD EPYC, Intel Xeon).", "rev-vdW-DF2 single point and bands with spin–orbit coupling in VASP, 2 runs (29 atoms): 1,584 to 1,845 s each on 32 vCPUs (AMD EPYC).", "rev-vdW-DF2 single points in VASP (14 atoms): 152 s on 16 vCPUs (AMD EPYC).", "optB86b-vdW relaxation in VASP, 3 runs (2 to 5 atoms): 58 to 179 s each on 8 vCPUs (AMD EPYC).", "optB86b-vdW relaxation in VASP, 2 runs (29 atoms): 464 to 528 s each on 32 vCPUs (Intel Xeon).", "optB86b-vdW single point and bands in VASP, 2 runs (29 atoms): 391 to 528 s each on 32 vCPUs (Intel Xeon).", "optB86b-vdW single points in VASP (14 atoms): 140 s on 16 vCPUs (AMD EPYC).", "r²SCAN+rVV10 single points with spin in VASP, 2 runs (29 atoms): 1,111 to 1,189 s each on 32 vCPUs (AMD EPYC).", "r²SCAN+rVV10 single points of the layers, together and alone, in VASP, 2 runs (29 atoms): 401 to 413 s each on 32 vCPUs (AMD EPYC).", "HSE06-D3(BJ) single point in VASP, 2 runs (29 atoms): 838 to 980 s each on 32 vCPUs (AMD EPYC, Intel Xeon)."]}